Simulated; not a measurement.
{"formula": "AgBi2O4", "space_group": "P4/ncc", "property": "orbital make-up of the electronic states", "method": {"name": "r²SCAN, with Löwdin's projections of the states", "program": "our DFT code", "known_error": "In our tests on 61 crystals, our DFT code and VASP agreed within 0.05 eV on a centre and 1 point on a share nine times in ten, but another choice of orbitals often changes a share by 10 to 60% of itself, and typically moves a centre by 0.1 eV, or by 0.3 for an early metal's d and 0.7 for a metal's p."}, "notes": ["Our DFT code projects the states on free atoms' orbitals, made orthogonal by Löwdin's method, and our own script averages over energy, so counts and shares are approximate.", "A shell's centre is the mean energy of the middle 80% of its filled states, over all its element's atoms, and its marks are the means around their 10% and 90% points. Its count includes its share of the bonds, so a formally empty shell has one too.", "What a shell has below the lowest energy that is counted, as in the 2s bands of N, O and F, is left out, so its count can be short.", "Energies are from the valence-band top, and states are counted down to −12 eV, or −17 for Bi 6s. A shell may have gaps between its marks, so its centre is a mean and needn't be a level. Weight in a distant band can pull a mark far out, and the centre too.", "The shares of the highest filled and the lowest empty state are means over any states that are degenerate with them. Those within 0.3 eV can differ, since a flatter band nearby can outweigh that state.", "The rest of the states lies in shells that aren't named, such as most elements' outer s, or in no orbital, as between the atoms. Most metals' empty p shells aren't projected on, so their neighbours' counts and shares take in part of that weight.", "These states are calculated without spin–orbit coupling, which would split Bi 6p.", "The remaining notes are on the crystal's structure and ground state.", "r²SCAN can choose the wrong magnetic order, or give one to a crystal that really has none."], "caution": "The crystal's structure or ground state is in some doubt; see the notes after the results.", "values": {"filled_shells": {"Ag 4d": {"electrons_per_atom": 9.4, "centre_eV": -4.04, "lower_mark_eV": -5.7, "upper_mark_eV": -1.8}, "Bi 6s": {"electrons_per_atom": 1.7, "centre_eV": -9.15, "lower_mark_eV": -10.7, "upper_mark_eV": -2.5}, "Bi 6p": {"electrons_per_atom": 1.4, "centre_eV": -3.99, "lower_mark_eV": -5.9, "upper_mark_eV": -1.6}, "O 2p": {"electrons_per_atom": 5.0, "centre_eV": -3.34, "lower_mark_eV": -6.3, "upper_mark_eV": -1.4}}, "shares_within_0.3_eV_of_the_valence_band_top_percent": {"O 2p": 60, "Ag 4d": 31, "Bi 6p": 3, "Bi 6s": 2, "the rest": 4}, "shares_within_0.3_eV_of_the_conduction_band_bottom_percent": {"O 2p": 52, "Ag 4d": 38, "Bi 6p": 4, "Bi 6s": 1, "the rest": 5}, "shares_of_the_highest_filled_state_percent": {"O 2p": 64, "Ag 4d": 28, "Bi 6s": 3, "Bi 6p": 1, "the rest": 3}, "shares_of_the_lowest_empty_state_percent": {"O 2p": 47, "Ag 4d": 39, "Bi 6p": 8, "Bi 6s": 1, "the rest": 6}}, "structure": {"origin_choice": 2, "cell": {"a": 8.996, "c": 5.842}, "sites": [["Ag", "4c", 0.25, 0.25, 0.0754], ["Bi", "8f", 0.0757, 0.9243, 0.25], ["O", "16g", 0.0431, 0.1352, 0.0906]], "relaxed_in": "r²SCAN", "starting_structure": "a guess, made by putting other elements into another crystal's structure, and relaxing or resizing it with learned potentials"}, "ground_state": {"method": "r²SCAN", "program": "our DFT code", "energy_above_hull_meV_per_atom": 20, "magnetic_order": "antiferromagnetic"}, "notes_on_the_results": {"notes": ["The remaining notes are on the crystal's structure and ground state.", "The ground state's band edges weren't searched for again with spin–orbit coupling, so its gap with that may be too wide.", "Without a U, the gap in r²SCAN of a compound with moments on an open d shell can be several times too narrow."]}, "run_times": {"this_property": ["Our DFT code, r²SCAN single point with density of states (28 atoms, 80 k-points, 490-point k-mesh for the density of states, spin-polarised): 2.8 min on 16 vCPUs (AMD EPYC)."]}}